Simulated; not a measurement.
{"formula": "HfZr3Ag2", "space_group": "P4mm", "property": "plasma frequency and Fermi velocity", "method": {"name": "r²SCAN", "program": "The DFT code and BoltzTraP2 26.3.1", "known_error": "In our tests on 28 metals, its plasma frequencies missed the measured ones by 13% in the median and were mostly too high, most of all in the magnets Fe and FeSn, at 1.7 and 2.6 times the measured."}, "notes": ["BoltzTraP2 interpolated the bands from 396 irreducible k-points. The sums over the Fermi surface are at 300 K, without spin–orbit coupling. The plasma frequency is Drude's, unscreened. All electrons are taken to have one mean free path λ, which isn't calculated. Correlations that make electrons heavier are left out."], "structure": {"cell": {"a": 3.251, "c": 11.978}, "sites": [["Hf", "1a", 0, 0, 0], ["Zr", "1a", 0, 0, 0.3237], ["Zr", "1b", 0.5, 0.5, 0.4997], ["Zr", "1b", 0.5, 0.5, 0.8285], ["Ag", "1a", 0, 0, 0.6635], ["Ag", "1b", 0.5, 0.5, 0.1566]], "relaxed_in": "r²SCAN", "starting_structure": "a guess, made by putting other elements into another crystal's structure, and relaxing or resizing it with learned potentials"}, "values": {"plasma_frequency_eV": 3.54, "rms_fermi_velocity_1e5_m_per_s": 4.66, "resistivity_times_mean_free_path_1e-16_ohm_m2": 19.6, "lowest_plasma_frequency_eV": 3.51, "highest_plasma_frequency_eV": 3.6, "resistivity_times_mean_free_path_along_best_axis_1e-16_ohm_m2": 19.4, "resistivity_times_mean_free_path_along_worst_axis_1e-16_ohm_m2": 19.9}, "ground_state": {"method": "r²SCAN", "program": "dft", "energy_above_hull_meV_per_atom": 0, "magnetic_order": "none"}, "notes_on_the_results": {"notes": ["The plasma frequency is 3.51 eV in the ab plane and 3.60 along c, with a root mean square of 3.54. On their own k-mesh, these sums have 0.47 states per eV and atom at the Fermi level.", "The resistivity times λ is 19.4 × 10⁻¹⁶ Ω m² in the ab plane and 19.9 along c, with a harmonic mean of 19.6."]}, "run_times": {"this_property": ["r²SCAN single point with band energies, 2 runs (6 atoms, 392 k-points): 22 s (bands at 72 k-points) and 30 s (bands at 164 k-points) on 4 vCPUs (AMD EPYC).", "r²SCAN single point with band energies, 3 runs (6 atoms, 392 k-points): from 15 s to 18 s (both of those: bands at 320 k-points) on 16 vCPUs (AMD EPYC), summing to 49 s.", "BoltzTraP2, band interpolation and Boltzmann transport, 3 runs (6 atoms): from 4 s (5 bands, 72 irreducible k-points) to 5 s (5 bands, 396 irreducible k-points) on 4 vCPUs (Intel Xeon), summing to 13 s.", "Together these used 17 vCPU-minutes."]}}